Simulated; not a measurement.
{"series": "Adsorption of the monoaminosilanes on amorphous Al₂O₃ with 7.2 OH per nm²", "what_changes": "the amino group", "about": "These values are gathered from the members' own records, and the series may have further members that aren't given here. A pair of members is compared in the methods that have both. The methods disagree on it if two put it in opposite orders, each by more than any stated margin, and it's otherwise too close to tell if one is within that margin. Signs are counted likewise. A percentage is null where the mean size is within the margin. Agreement between methods doesn't show that they're right.", "quantities": [{"quantity": "adsorption energy, in eV", "methods_and_checks": ["Plane-wave PAW DFT, with one adsorbate in a periodic slab's cell. A learned potential proposed the poses, r²SCAN+rVV10 relaxed the best, and the other functionals took its lowest structure, which they relaxed again on metals and left as it was elsewhere, so another form may be lower in them. Each value is for the lowest structure found in which the adsorbate stays whole, counted from the clean slab and the free adsorbate, and is negative for binding. A member that reacted in every start, or in effect in its lowest structure, is missing. Reactions weren't searched for and no barrier was calculated, so a member with no remark on a lower product may be only metastable too. Members can also differ in their cell, as each one's coverage shows, and unlike surfaces in their slab's thickness and in how fully they're ended."], "members": [{"member": "SiH3(NEt2)", "note": "0.9 per nm²; N bonded to the surface's Al at 2.12 Å; counted from a metastable form of the clean slab; its class is unchecked against measurements", "r²SCAN+rVV10": -1.21, "rev-vdW-DF2": -1.09, "RPBE-D3": -1.13, "HSE06-D3": -1.23, "ωB97M-V": -1.34}, {"member": "SiH3(NiPr2)", "note": "0.9 per nm²; hydrogen-bonded; counted from a metastable form of the clean slab; its class is unchecked against measurements", "r²SCAN+rVV10": -0.96, "rev-vdW-DF2": -0.86, "RPBE-D3": -0.96, "HSE06-D3": -1.05, "ωB97M-V": -1.01}, {"member": "SiH3(NSi2H6)", "note": "0.9 per nm²; no bond to the surface; counted from a metastable form of the clean slab; its class is unchecked against measurements", "r²SCAN+rVV10": -0.81, "rev-vdW-DF2": -0.71, "RPBE-D3": -0.76, "HSE06-D3": -1.03, "ωB97M-V": -0.92}], "agreement": {"margin": 0.05, "all methods": {"on_each_member's_sign": {"agree": 3, "disagree": 0}, "on_each_pair's_order": {"agree": 2, "disagree": 0, "too_close_to_tell": 1}}, "rev-vdW-DF2 against r²SCAN+rVV10": {"on_each_member's_sign": {"agree": 3, "disagree": 0}, "on_each_pair's_order": {"agree": 3, "disagree": 0}, "mean_difference": 0.107, "mean_absolute_difference_as_percent_of_the_mean_size": 10.7, "mean_absolute_difference_in_changes_between_members_as_percent_of_their_mean_size": 5.0}, "RPBE-D3 against r²SCAN+rVV10": {"on_each_member's_sign": {"agree": 3, "disagree": 0}, "on_each_pair's_order": {"agree": 3, "disagree": 0}, "mean_difference": 0.0433, "mean_absolute_difference_as_percent_of_the_mean_size": 4.4, "mean_absolute_difference_in_changes_between_members_as_percent_of_their_mean_size": 20.0}, "HSE06-D3 against r²SCAN+rVV10": {"on_each_member's_sign": {"agree": 3, "disagree": 0}, "on_each_pair's_order": {"agree": 2, "disagree": 0, "too_close_to_tell": 1}, "mean_difference": -0.11, "mean_absolute_difference_as_percent_of_the_mean_size": 11.1, "mean_absolute_difference_in_changes_between_members_as_percent_of_their_mean_size": 50.0}, "ωB97M-V against r²SCAN+rVV10": {"on_each_member's_sign": {"agree": 3, "disagree": 0}, "on_each_pair's_order": {"agree": 3, "disagree": 0}, "mean_difference": -0.0967, "mean_absolute_difference_as_percent_of_the_mean_size": 9.7, "mean_absolute_difference_in_changes_between_members_as_percent_of_their_mean_size": 20.0}}}]}